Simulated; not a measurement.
{"formula": "Ca2NAt", "space_group": "R-3m", "property": "phonon spectrum", "method": {"name": "harmonic phonons by finite displacements in r²SCAN", "program": "The DFT code for the forces and phonopy 4.13 for the interpolation, with our own scripts for the force constants and sums", "known_error": "In our tests of r²SCAN on insulators without moments, the highest optical frequency at Γ, without any longitudinal shift, was typically 1.3% from the measured one (91 crystals) and the entropy at 298 K 1.2% (62), with nine in ten within about 6 and 4%, but one soft polar mode was 30% too low."}, "notes": ["The force constants are from frozen waves at 8 distinct wavevectors, on a superlattice that is at least 15 Å across.", "The LO–TO splitting is from Born charges and ε∞ found by perturbation theory with r²SCAN.", "The optical frequencies at Γ are without the shift of the longitudinal modes.", "The sums over the modes are given whether or not the crystal survives to each temperature, and leave out anharmonicity and thermal expansion.", "An instability between the calculated wavevectors could be missed, as could a weak one to a uniform strain.", "The Debye temperature is that of a Debye spectrum with the same mean frequency, and can lie far from the usual one, which rests on the sound waves.", "The dispersion's lines are in the reciprocal axes of the conventional cell, and run from Γ up to the wave that doubles the primitive cell. A point with * is interpolated, which is least sure for the lowest branches, and can make a real mode imaginary. At ζ = 0 the longitudinal modes have their shift for that direction.", "Wavevectors q are in the reciprocal axes of the conventional cell.", "The vibrations are calculated without spin–orbit coupling, which can shift them with such heavy atoms.", "The remaining notes are on the crystal's structure and ground state.", "Nearly all the compounds of At from which the hull is built are copies of like elements' compounds, so a missing competing phase is likelier than usual.", "Spin–orbit coupling, left out unless a result names it, is strong in At. In our r²SCAN tests it raised four astatides' formation energies by 0.2 eV per At atom, lowered KAtF₄'s by as much, and narrowed the astatides' gaps by up to 0.9 eV.", "The gap in r²SCAN is typically 20 to 30% too narrow, by our tests.", "With spin–orbit coupling a gap in r²SCAN is usually too narrow, so it needn't be nearer the real one than the gap without."], "structure": {"cell": {"a": 3.851, "c": 22.293}, "sites": [["Ca", "6c", 0, 0, 0.2803], ["N", "3a", 0, 0, 0], ["At", "3b", 0, 0, 0.5]], "relaxed_in": "r²SCAN", "starting_structure": "a guess, made by putting other elements into another crystal's structure, with its cell estimated from like compounds, by learned potentials and a fit to DFT's volumes"}, "values": {"has_imaginary_modes": false, "highest_frequency_cm-1": 456, "optical_frequencies_at_gamma_cm-1": [71, 71, 115, 162, 162, 254, 254, 292, 368], "highest_longitudinal_frequency_at_gamma_cm-1": 454, "frequencies_at_zone_boundary_cm-1": {"q = (0, 0, 3/2)": [38, 38, 60, 60, 68, 120, 162, 162, 256, 256, 290, 456], "q = (0, 1/2, 1)": [48, 63, 100, 132, 151, 166, 182, 217, 255, 286, 296, 414], "q = (1/2, 0, 1/2)": [52, 62, 98, 132, 165, 165, 183, 217, 256, 268, 304, 422]}, "dispersion_cm-1": {"(ζ, 0, 0)": {"ζ = 0": [0, 0, 0, 71, 76, 115, 162, 162, 254, 292, 368, 404], "ζ = 3/8*": [52, 59, 95, 124, 142, 167, 180, 221, 256, 256, 314, 426], "ζ = 3/4": [51, 52, 75, 103, 121, 141, 173, 203, 248, 256, 362, 405], "ζ = 9/8*": [41, 47, 59, 75, 97, 115, 165, 179, 255, 257, 346, 423], "ζ = 3/2": [48, 63, 100, 132, 151, 166, 182, 217, 255, 286, 296, 414]}, "(ζ, ζ, 0)": {"ζ = 0": [0, 0, 0, 71, 76, 115, 162, 162, 254, 292, 368, 404], "ζ = 1/6*": [50, 59, 83, 115, 122, 152, 193, 200, 246, 269, 335, 423], "ζ = 1/4": [51, 76, 94, 138, 145, 160, 216, 216, 245, 294, 314, 404], "ζ = 1/3*": [48, 89, 90, 147, 151, 155, 229, 234, 242, 276, 362, 364], "ζ = 1/2": [48, 63, 100, 132, 151, 166, 182, 217, 255, 286, 296, 414]}, "(0, 0, ζ)": {"ζ = 0": [0, 0, 0, 71, 71, 136, 162, 162, 254, 254, 292, 454], "ζ = 3/8*": [12, 12, 24, 70, 70, 134, 162, 162, 255, 255, 292, 454], "ζ = 3/4*": [24, 24, 45, 67, 67, 129, 162, 162, 255, 255, 291, 455], "ζ = 9/8*": [33, 33, 61, 62, 62, 123, 162, 162, 256, 256, 290, 455], "ζ = 3/2": [38, 38, 60, 60, 68, 120, 162, 162, 256, 256, 290, 456]}}, "density_of_states": {"bin_width_cm-1": 25, "percent_of_modes": [0, 5, 12, 10, 6, 11, 9, 6, 8, 5, 8, 5, 4, 2, 2, 1, 6, 1, 0]}, "mean_frequency_cm-1": 188, "mean_frequency_by_element_cm-1": {"Ca": 184, "N": 318, "At": 68}, "debye_temperature_of_the_mean_frequency_K": 362, "widest_gap_cm-1": 6, "branch_groups": [{"branches": 8, "range_cm-1": [0, 235], "kinetic_energy_percent": {"Ca": 59, "At": 37}}, {"branches": 4, "range_cm-1": [241, 456], "kinetic_energy_percent": {"N": 68, "Ca": 32}}], "zero_point_energy_meV_per_atom": 35.0, "vibrational_free_energy_meV_per_atom": {"50 K": 34, "100 K": 30, "200 K": 11, "298 K": -19, "600 K": -151, "1000 K": -386}, "vibrational_entropy_J_per_K_mol_atoms": {"50 K": 4.3, "100 K": 11.9, "200 K": 24.4, "298 K": 33.1, "600 K": 49.8, "1000 K": 62.4}, "isochoric_heat_capacity_J_per_K_mol_atoms": {"50 K": 7.4, "100 K": 14.6, "200 K": 20.9, "298 K": 22.9, "600 K": 24.4, "1000 K": 24.7}, "isochoric_specific_heat_at_298_K_J_per_g_K": 0.301, "mean_on_site_force_constant_N_per_m": {"Ca": 90, "N": 88, "At": 65}, "rms_displacement_along_one_axis_at_298_K_Å": {"Ca": 0.095, "N": 0.097, "At": 0.101}, "rms_displacement_along_one_axis_at_0_K_Å": {"Ca": 0.051, "N": 0.065, "At": 0.036}, "rms_displacement_by_axis_at_298_K_Å": {"Ca": {"c": 0.092, "perpendicular to c": 0.097}, "N": {"c": 0.1, "perpendicular to c": 0.095}, "At": {"c": 0.118, "perpendicular to c": 0.091}}}, "ground_state": {"method": "r²SCAN", "program": "dft", "energy_above_hull_meV_per_atom": 0, "magnetic_order": "none"}, "notes_on_the_results": {"notes": ["The zone's boundary is listed only where a wave doubles the cell. The softest mode there has 99% of its kinetic energy on At, and moves the atoms mostly perpendicular to c. At moves furthest."]}, "run_times": {"this_property": ["r²SCAN single point, 19 runs: from 11 s (4 atoms, 256 k-points) to 83 s (8 atoms, 128 k-points) on 4 vCPUs (Intel Xeon), summing to 15 min.", "r²SCAN single point, 15 runs (16 atoms, 64 k-points): 17 to 47 s each on 16 vCPUs, summing to 9.6 min.", "r²SCAN DFPT permittivity and Born charges with their ground state (4 atoms, 196 k-points, 256-point k-mesh for the field's response in a reduced basis, 2,160-point k-mesh for the sum of the electric susceptibility): 5.5 min on 4 vCPUs (Intel Xeon).", "phonopy, phonon spectrum and thermal properties from given force constants (4 atoms): 2 s on 4 vCPUs (AMD EPYC).", "phonopy, phonon density of states from given force constants (4 atoms): 2 s on 4 vCPUs (AMD EPYC).", "phonopy, phonon dispersion from given force constants (4 atoms): 2 s on 4 vCPUs (AMD EPYC).", "Together these used 4.0 vCPU-hours."]}}